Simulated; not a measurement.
{"formula": "Eu3B2S6", "space_group": "C2/c", "property": "orbital make-up of the electronic states", "method": {"name": "r²SCAN, with Löwdin's projections of the states", "program": "our DFT code", "known_error": "In our tests on 61 crystals, our DFT code and VASP agreed within 0.05 eV on a centre and 1 point on a share nine times in ten, but another choice of orbitals often changes a share by 10 to 60% of itself, and typically moves a centre by 0.1 eV, or by 0.3 for an early metal's d and 0.7 for a metal's p."}, "notes": ["Our DFT code projects the states on free atoms' orbitals, made orthogonal by Löwdin's method, and our own script averages over energy, so counts and shares are approximate.", "A shell's centre is the mean energy of the middle 80% of its filled states, over all its element's atoms, and its marks are the means around their 10% and 90% points. Its count includes its share of the bonds, so a formally empty shell has one too.", "Energies are from the valence-band top, and states are counted down to −12 eV, or −17 for Eu 5d, B 2p and S 3p. A shell may have gaps between its marks, so its centre is a mean and needn't be a level. Weight in a distant band can pull a mark far out, and the centre too.", "The shares of the highest filled and the lowest empty state are means over any states that are degenerate with them. Those within 0.3 eV can differ, since a flatter band nearby can outweigh that state.", "The rest of the states lies in shells that aren't named, such as most elements' outer s, or in no orbital, as between the atoms. Most metals' empty p shells aren't projected on, so their neighbours' counts and shares take in part of that weight.", "The d shell of Eu is wide enough to take in part of the neighbours' states, so its weight in the filled states can be too high.", "These states are calculated without spin–orbit coupling, which would split Eu 4f.", "The remaining notes are on the crystal's structure and ground state.", "r²SCAN can make the volume of a compound of divalent Eu 5% too small.", "r²SCAN puts europium's filled 4f states too high, so the real gap may be much wider than r²SCAN's.", "r²SCAN can choose the wrong magnetic order, or give one to a crystal that really has none."], "values": {"filled_shells": {"Eu 5d": {"electrons_per_atom": 1.3, "centre_eV": null, "lower_mark_eV": null, "upper_mark_eV": -2.5}, "Eu 4f": {"electrons_per_atom": 6.9, "centre_eV": -0.16, "lower_mark_eV": -0.3, "upper_mark_eV": -0.1}, "B 2p": {"electrons_per_atom": 2.2, "centre_eV": null, "lower_mark_eV": null, "upper_mark_eV": -4.4}, "S 3p": {"electrons_per_atom": 4.5, "centre_eV": -4.32, "lower_mark_eV": -7.0, "upper_mark_eV": -2.8}}, "shares_within_0.3_eV_of_the_valence_band_top_percent": {"Eu 4f": 98, "S 3p": 1, "Eu 5d": 1}, "shares_within_0.3_eV_of_the_conduction_band_bottom_percent": {"Eu 5d": 72, "Eu 4f": 13, "B 2p": 6, "S 3p": 5, "the rest": 5}, "shares_of_the_highest_filled_state_percent": {"Eu 4f": 92, "S 3p": 6, "Eu 5d": 2}, "shares_of_the_lowest_empty_state_percent": {"Eu 5d": 87, "Eu 4f": 6, "S 3p": 2, "B 2p": 1, "the rest": 3}, "other_spins_edge_below_the_valence_band_top_eV": 2.02, "other_spins_edge_above_the_conduction_band_bottom_eV": 0.57, "top_and_bottom_have_opposite_spins": false}, "structure": {"cell": {"a": 10.01, "b": 6.553, "c": 15.227, "beta": 102.5}, "sites": [["Eu", "4e", 0, 0.018, 0.25], ["Eu", "8f", 0.1628, 0.488, 0.5868], ["B", "8f", 0.138, 0.3947, 0.8653], ["S", "8f", 0.0724, 0.1975, 0.9309], ["S", "8f", 0.11, 0.34, 0.3932], ["S", "8f", 0.2227, 0.3037, 0.7787]], "relaxed_in": "r²SCAN", "starting_structure": "a guess, made by putting other elements into another crystal's structure, and relaxing or resizing it with learned potentials"}, "ground_state": {"method": "r²SCAN", "program": "our DFT code", "energy_above_hull_meV_per_atom": 0, "magnetic_order": "ferromagnetic"}, "notes_on_the_results": {"notes": ["Part of Eu 5d lies far down, among the s bands, which pull its lower mark down to −14.7 eV, and can pull its centre too, which comes out at −5.82 eV, so neither is given as a value.", "Part of B 2p lies far down, among the s bands, which pull its lower mark down to −14.3 eV, and can pull its centre too, which comes out at −8.06 eV, so neither is given as a value."]}, "run_times": {"this_property": ["Our DFT code, r²SCAN single point with density of states (22 atoms, 108 k-points, 400-point k-mesh for the density of states, spin-polarised): 4.0 min on 16 vCPUs (Intel Xeon)."]}}